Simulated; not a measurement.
{"formula": "FrCeCdSe3", "space_group": "Cmcm", "property": "magnetic ground state among collinear orders", "method": {"name": "r²SCAN+rVV10", "program": "dft", "known_error": "On compounds of Ce, Yb and the actinides in our tests, it told rightly whether a magnet has a net moment or is an antiferromagnet in 29 of 41, and gave moments to 30 of 43 that have no magnetic order."}, "notes": ["The moments are spins alone, and a site's is that within a sphere whose radius is about 0.4 of its atom's shortest bond.", "The values with spin–orbit coupling rest on a further run, with no atom moved and the spins started along c. All the others leave it out. A small change in Ce's spin doesn't show that the coupling matters little.", "Nearly all the compounds of Fr from which the hull is built are copies of like elements' compounds, so a missing competing phase is likelier than usual.", "r²SCAN leaves the 4f electron of trivalent Ce at the Fermi level, which can make an insulator a metal. A partly filled 4f shell has several states in r²SCAN, and a calculation can end in one that is up to 0.1 eV per atom above the lowest.", "The moment on Ce is the spin alone, without the orbital moment, which opposes the spin and is usually larger."], "caution": "Some of these results are doubtful; see the notes after them.", "structure": {"cell": {"a": 4.401, "b": 16.034, "c": 11.435}, "sites": [["Fr", "4c", 0, 0.258, 0.25], ["Ce", "4a", 0, 0, 0], ["Cd", "4c", 0, 0.5408, 0.25], ["Se", "4c", 0, 0.9421, 0.25], ["Se", "8f", 0, 0.3786, 0.5518]], "relaxed_in": "r²SCAN+rVV10", "starting_structure": "a guess, made by putting other elements into another crystal's structure, with its cell estimated from like compounds, by learned potentials and a fit to DFT's volumes"}, "values": {"magnetic_order": "antiferromagnetic", "kind_of_order_is_decided_in_this_method": true, "net_moment_μB_per_formula_unit": 0.0, "site_moments_μB": {"Ce": [1.02, -1.02]}, "with_spin_orbit": {"sizes_of_spin_moments_μB": {"Ce": 1.01}}, "without_it_on_the_same_k_points": {"sizes_of_spin_moments_μB": {"Ce": 1.02}}, "list_of_orders": [{"order": "the ground state's order (spins opposed in all of the Ce–Ce pairs at 4.40 Å, all at 5.72 Å and half at 8.31 Å)", "energy_meV_per_magnetic_atom": -1.1}, {"order": "spins opposed in all of the Ce–Ce pairs at 4.40 Å, half at 5.72 Å and half at 8.31 Å", "energy_meV_per_magnetic_atom": -0.9}, {"order": "spins opposed in none of the Ce–Ce pairs at 4.40 Å, all at 5.72 Å and none at 8.31 Å", "energy_meV_per_magnetic_atom": -0.6}, {"order": "spins opposed in all of the Ce–Ce pairs at 4.40 Å, none at 5.72 Å and half at 8.31 Å", "energy_meV_per_magnetic_atom": -0.6}, {"order": "parallel spins", "energy_meV_per_magnetic_atom": 0}]}, "ground_state": {"method": "r²SCAN+rVV10", "program": "dft", "energy_above_hull_meV_per_atom": 0}, "notes_on_the_results": {"notes": ["By their coarse meshes of k-points, the list's energies can be several meV off.", "Spins are opposed in all of the Ce–Ce pairs at 4.40 Å and in all at 5.72 Å. The spins form alternating (112) layers, 3.4 Å apart. The pairs that Se bridges at over 140° are Ce–Se–Ce at 5.72 Å (144°), all opposed.", "This is the lowest state found from ten collinear starts. The list's distances and energies, per Ce, are from rougher runs with fewer k-points, on the structure relaxed from parallel spins. With the full k-points, and relaxed only where that promised a gain, this state lies 1.1 meV per Ce below parallel spins. Relaxing this order promised next to no gain, so its structure is the one to which the parallel start relaxed. The list leaves out further states, from −0.5 up.", "Beside the open 4f shell of trivalent Ce, the gap in r²SCAN+rVV10 usually opens at the 4f levels, and one of this size was typically a third of HSE06's in our tests."]}}